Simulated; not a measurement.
{"material": "I4₁md NbAs(001) on P-4m2 InGaAs₂(100) [zincblende (110)]", "family": "metals on semiconductors and insulators", "design": {"substrate": "InGaAs2", "film": "NbAs", "fit": 1}, "method": "One abrupt interface between two stoichiometric slabs in vacuum, at 0 K, with the film strained to the substrate. The bulk runs that line the slabs up are on that build too, but HSE06's edges are from an earlier one, and keep the places that they have there against the middle of r²SCAN+rVV10's gap. Indices are on the axes of each space group's standard setting. Each crystal was relaxed beforehand in r²SCAN+rVV10 in VASP. The learned potential PET-MAD ranked its faces and endings, and with D3 chose the arrangement, and but for magnetic metals and some other magnets set the film's thinning and inner displacements and each slab's far face, which DFT holds as they are. On earlier builds of our DFT code (PAW, 480 eV, dipole correction), r²SCAN+rVV10 first relaxed up to 6 Å on each side of the interface, and the same atoms of each slab alone, for up to three pairs of endings. The reported pair is the one that then had the highest work of separation less the cost of its two cuts, which is the potential's less what the bare slabs gain in DFT. The (001) of NbAs is cut with its metal outermost. Wherever its bare slab's outer plane isn't yet wholly of As, the method starts that slab again with its outer bilayer slid and turned over, so that each Nb lies over an atom of As in the next bilayer, and each As over one of Nb. The film is then joined to the substrate again. PET-MAD, with D3, tries 48 placings of the two relaxed slabs as rigid bodies, and r²SCAN+rVV10 relaxes the best. That cell ends 0.23 J/m² above the first, so the first is reported. In the reported joined cell, NbAs's outer plane is still wholly of Nb. The other bare slab is the search's own, and may not be its lowest. Band edges are those of the unstrained bulk crystals in HSE06, plus any spin–orbit shift, lined up by the atoms' potentials in each slab's middle, and followed to the interface along any field there. The spin–orbit shifts of InGaAs₂ are from r²SCAN in VASP.", "check_against_measurements": {"summary": "The barriers were compared with published measurements on 249 pairs, whatever face was measured and with a pair's two barriers related by its measured gap, and were 0.45 eV off for electrons and 0.53 for holes (root mean square), with the largest misses on wide gaps. Their differences between two substrates under one metal beat predicting none, though for electrons only narrowly without the gaps of over 5 eV, but those between two metals on one substrate didn't: they were 0.44 eV off against 0.38, though 70% of those measured at 0.2 eV or more had the right sign. The works were compared with those of 62 pairs, mostly from liquid drops on ceramics or glass and then raised by 28% (the median by which the solid metals' calculated surface energies exceed their liquids' measured surface tensions), and were 0.76 J/m² too high on average, most of all on nitrides, SiC and diamond, and their differences were worse than predicting none (1.04 against 0.54 J/m²). The dipole is unchecked. Where two metals' barriers were calculated to differ by 0.65 eV or more, the measured difference was typically a third of that, so a ranking of metals is the calculation's, and may not hold in real contacts. The 25 electron barriers that were calculated at 0.6 eV or less, with 1.5 eV or more for holes, were 0.5 eV too low on average. About a fifth of the library was added after this comparison: most of its magnets, ordered alloys and semimetals, every crystal of over 24 atoms, and those with Pr, Nd or a noble gas. Eleven electron barriers with those metals, seven of them Cr's, were then 0.77 eV off, or 0.43 without Cr on BN, which was 2.2 eV too low. Three more were stopped unfinished.", "properties": {"electron barrier": {"bar": "missed, with an error in a change of substrate of 0.63 eV, against a bar of 0.40 and 1.31 for predicting no change", "least_change_taken_as_resolved": "0.65 eV"}, "hole barrier": {"bar": "missed, with an error in a change of substrate of 0.80 eV, against a bar of 0.40 and 1.71 for predicting no change", "least_change_taken_as_resolved": "0.8 eV"}}, "failed": {"a barrier's change between two metals on one substrate": "an error of 0.44 eV, against a bar of 0.40 and 0.38 for predicting no change", "work of separation": "an error in a change of 1.04 J/m², against a bar of 0.45 and 0.54 for predicting no change"}}, "known_limit": "Against measurements of liquid metals on crystals with a gap, this method's works of separation did worse than predicting no change. They are those of ideal, clean faces, and can be many times the measured ones, above all on diamond, SiC and nitrides.", "warnings": ["Under this face, InGaAs₂'s ordered cell has planes with unlike shares of In and Ga, where a random alloy's are alike. So its bare levels and the values belong to this ordering and ending, and needn't be the alloy's.", "InGaAs₂ is a small ordered cell, which stands for a crystal whose mixed atoms are usually disordered. Its gap and band edges may differ from a random one's by a few tenths of an eV.", "Nothing tests how far the two crystals would react in time, or whether this interface could be grown. Other faces, endings or oxygen contents can give very different values."], "caution": "Some of these results are doubtful; see the notes after them.", "substrate": {"formula": "InGaAs2", "space_group": "P-4m2", "lattice_lengths_A": [4.129, 4.129, 5.929], "face": "(100)", "cells_in_the_ending": 1, "outer_planes_before_relaxing": "GaAs, InAs at 2.1 Å", "on_the_relaxed_bare_face": "each element's outermost atom lies at a depth of 0.0 Å for As, 0.8 Å for Ga and 2.2 Å for In", "hse06_gap_eV": 0.56, "r2scan_rvv10_gap_without_spin_orbit_coupling_eV": 0.34, "spin_orbit_coupling_included": true, "bare_ionisation_energy_eV": 5.18, "bare_electron_affinity_eV": 4.62}, "film": {"formula": "NbAs", "space_group": "I4_1md", "lattice_lengths_A": [3.454, 3.454, 11.718], "face": "(001)", "cells_in_the_ending": 1, "outer_planes_before_relaxing": "Nb, As at 1.0 Å, Nb at 2.9 Å", "on_the_relaxed_bare_face": "each element's outermost atom lies at a depth of 0.0 Å for As and 1.0 Å for Nb", "note": "The lattice lengths are the unstrained crystal's, and the bare levels the strained film's.", "bare_work_function_eV": 4.5}, "fit": "6 cells of NbAs(001) on 3 of InGaAs₂(100), with [010] along [011], in 73.4 Å² and 120 atoms; the film is strained by +4.7% and −2.0% in the plane and −1.0% along its normal", "values": {"electron_barrier_eV": 0.2, "hole_barrier_eV": 0.36, "work_of_separation_J_per_m2": 0.74, "shortest_distance_across_A": 2.64, "interface_dipole_eV": -0.32}, "standard_errors": {"electron_barrier_eV": 0.2, "hole_barrier_eV": 0.2, "work_of_separation_J_per_m2": 0.02, "shortest_distance_across_A": 0.01, "interface_dipole_eV": 0.24}, "definitions": {"electron_barrier_eV": "The substrate's conduction edge less the Fermi level.", "hole_barrier_eV": "The Fermi level less the substrate's valence edge.", "work_of_separation_J_per_m2": "The energy to part the interface into two relaxed slabs, with the film still strained.", "shortest_distance_across_A": "The shortest distance between an atom of the substrate and one of the film.", "interface_dipole_eV": "How far joining raises the film's levels against the substrate's, from where a common vacuum level puts them.", "standard_errors": "Rough allowances for tied endings, a field in a slab, charge in r²SCAN's bands or a semimetal's gap on the k-mesh. They aren't statistical, and leave out the method's own error."}, "search": ["the learned potential PET-MAD, with D3's dispersion, relaxed 32 placings of 2 pairs of endings, and has a work of separation of 2.52 J/m² for this one, against its own bare slabs", "InGaAs₂ ends, before relaxing and in one cell of its face, in GaAs, InAs at 2.1 Å", "NbAs ends, before relaxing and in one cell of its face, in Nb, As at 1.0 Å, Nb at 2.9 Å", "InGaAs₂'s indices are on its ordered cell's axes, and its (100) is the (110) face of its parent zincblende"], "other_endings": ["ranked 0.03 J/m² behind, before the first pair was started again, was the pair with InGaAs₂ ending in InAs, GaAs at 2.1 Å", "only the first pair of endings was started again, so the others' values aren't given", "another pair of endings tied with the first, in that ranking or in the potential's alone"], "bonding": "shortest distance across 2.64 Å (Nb–As, the film's atom first); contacts within 1.17 times their covalent radii and 0.7 Å of both atoms' shortest: Nb–As 10.9 per nm² at 2.64–2.99 Å, Nb–Ga 8.2 per nm² at 2.67–2.95 Å, As–As 1.4 per nm² at 2.73 Å", "structure": {"cell_A": [[4.129, 5.929, 0.0], [-8.257, 5.929, 0.0], [0.0, 0.0, 48.0]], "symbols": "In As Ga As In As Ga As In As Ga As In As Ga As In As Ga As In As Ga As In As Ga As In As Ga As In As Ga As In As Ga As In As Ga As In As Ga As In As Ga As In As Ga As In As Ga As In As Ga As In As Ga As In As Ga As As Nb As Nb As Nb As Nb As Nb As Nb As Nb As Nb As Nb As Nb As Nb As Nb As Nb As Nb As Nb As Nb As Nb As Nb As Nb As Nb As Nb As Nb As Nb As Nb", "substrate_atoms": 72, "positions_from_the_learned_potential_A": [[-4.13, 5.51, 7.32], [-2.07, 10.03, 6.69], [-2.06, 8.91, 8.89], [-4.13, 7.53, 8.93], [-4.13, 5.92, 11.02], [-2.06, 10.24, 11.0], [-2.06, 8.89, 13.07], [-4.13, 7.53, 13.07], [-4.13, 5.93, 15.14], [-2.06, 10.26, 15.14], [-2.06, 8.89, 17.2], [-4.13, 7.53, 17.2], [-4.13, 5.93, 19.27], [-2.06, 10.26, 19.27], [-2.06, 8.89, 21.33], [-4.13, 7.53, 21.33], [-4.13, 5.93, 23.4], [-2.06, 10.26, 23.4], [-2.05, 8.89, 25.42], [-4.11, 7.52, 25.49], [-4.12, 5.99, 27.62], [-2.02, 10.29, 27.42], [-2.12, 9.4, 29.68], [-3.83, 7.62, 29.7], [-4.13, 11.44, 7.32], [2.06, 4.1, 6.69], [2.07, 2.98, 8.89], [0.0, 1.6, 8.93], [-4.13, 11.85, 11.02], [2.06, 4.31, 11.0], [2.06, 2.96, 13.07], [0.0, 1.6, 13.07], [0.0, 0.0, 15.14], [2.06, 4.33, 15.14], [2.06, 2.96, 17.2], [0.0, 1.6, 17.2], [0.0, 0.0, 19.27], [2.06, 4.33, 19.27], [2.06, 2.96, 21.33], [0.0, 1.6, 21.33], [0.0, 0.0, 23.4], [2.06, 4.33, 23.4], [-6.22, 8.83, 25.41], [-0.04, 1.55, 25.49], [-4.24, 11.66, 27.45], [1.92, 4.22, 27.45], [1.42, 3.19, 29.61], [0.03, 1.05, 29.7], [-0.01, 5.51, 7.32], [-2.07, 4.1, 6.69], [-2.06, 2.98, 8.89], [0.0, 7.53, 8.93], [0.0, 5.92, 11.02], [-2.06, 4.31, 11.0], [-2.06, 2.96, 13.07], [0.0, 7.53, 13.07], [-0.0, 5.93, 15.14], [-2.06, 4.33, 15.14], [-2.06, 2.96, 17.2], [0.0, 7.53, 17.2], [-0.0, 5.93, 19.27], [-2.06, 4.33, 19.27], [-2.06, 2.96, 21.33], [0.0, 7.53, 21.33], [-0.0, 5.93, 23.4], [-2.06, 4.33, 23.4], [-2.04, 2.99, 25.48], [0.02, 7.57, 25.46], [0.01, 6.03, 27.55], [-2.03, 4.37, 27.55], [-1.37, 3.53, 29.77], [0.09, 6.99, 30.04], [-1.4, 8.07, 41.31], [-3.8, 7.57, 40.42], [-2.43, 6.59, 38.4], [-2.77, 9.06, 37.42], [-3.82, 7.57, 35.5], [-1.42, 8.09, 34.63], [0.01, 7.06, 32.8], [-4.5, 3.42, 31.69], [1.36, 6.09, 41.31], [-1.05, 5.6, 40.42], [0.33, 4.61, 38.4], [-0.02, 7.08, 37.42], [-1.05, 5.6, 35.51], [1.4, 6.06, 34.64], [2.73, 5.1, 32.56], [-1.79, 1.66, 31.66], [-4.15, 10.04, 41.31], [1.7, 3.62, 40.42], [-5.18, 8.56, 38.4], [2.73, 5.11, 37.42], [1.7, 3.59, 35.5], [-4.15, 10.06, 34.58], [-2.78, 9.04, 32.63], [-7.23, 5.63, 31.73], [-3.46, 5.1, 41.31], [-5.87, 4.61, 40.42], [-4.49, 3.62, 38.4], [-4.84, 6.09, 37.42], [-5.87, 4.62, 35.5], [-3.46, 5.11, 34.58], [-2.11, 4.15, 32.57], [-2.3, 6.65, 31.66], [-0.71, 3.13, 41.31], [-3.11, 2.63, 40.42], [-1.74, 1.65, 38.4], [-2.08, 4.12, 37.42], [-3.11, 2.64, 35.51], [-0.72, 3.15, 34.57], [0.65, 2.16, 32.61], [0.29, 4.69, 31.69], [-6.21, 7.08, 41.31], [-0.36, 0.66, 40.42], [-7.24, 5.6, 38.4], [0.67, 2.14, 37.42], [-0.34, 0.67, 35.5], [-6.19, 7.06, 34.53], [-4.79, 6.01, 32.5], [-5.18, 8.52, 31.74]], "relaxed_positions_A": [[-4.13, 5.51, 7.32], [-2.07, 10.03, 6.69], [-2.06, 8.91, 8.89], [-4.13, 7.53, 8.93], [-4.13, 5.92, 11.02], [-2.06, 10.24, 11.0], [-2.06, 8.89, 13.07], [-4.13, 7.53, 13.07], [-4.13, 5.93, 15.14], [-2.06, 10.26, 15.14], [-2.06, 8.89, 17.2], [-4.13, 7.53, 17.2], [-4.13, 5.93, 19.27], [-2.06, 10.26, 19.27], [-2.06, 8.89, 21.33], [-4.13, 7.53, 21.33], [-4.13, 5.93, 23.4], [-2.06, 10.26, 23.4], [-2.04, 8.89, 25.43], [-4.1, 7.52, 25.48], [-4.1, 5.98, 27.62], [-2.01, 10.28, 27.44], [-2.42, 9.56, 29.77], [-3.89, 7.6, 29.7], [-4.13, 11.44, 7.32], [2.06, 4.1, 6.69], [2.07, 2.98, 8.89], [0.0, 1.6, 8.93], [-4.13, 11.85, 11.02], [2.06, 4.31, 11.0], [2.06, 2.96, 13.07], [0.0, 1.6, 13.07], [0.0, 0.0, 15.14], [2.06, 4.33, 15.14], [2.06, 2.96, 17.2], [0.0, 1.6, 17.2], [0.0, 0.0, 19.27], [2.06, 4.33, 19.27], [2.06, 2.96, 21.33], [0.0, 1.6, 21.33], [0.0, 0.0, 23.4], [2.06, 4.33, 23.4], [-6.21, 8.83, 25.4], [-0.03, 1.57, 25.46], [-4.21, 11.66, 27.38], [1.95, 4.22, 27.43], [1.56, 3.1, 29.59], [-0.05, 1.03, 29.66], [-0.01, 5.51, 7.32], [-2.07, 4.1, 6.69], [-2.06, 2.98, 8.89], [0.0, 7.53, 8.93], [0.0, 5.92, 11.02], [-2.06, 4.31, 11.0], [-2.06, 2.96, 13.07], [0.0, 7.53, 13.07], [0.0, 5.93, 15.14], [-2.06, 4.33, 15.14], [-2.06, 2.96, 17.2], [0.0, 7.53, 17.2], [0.0, 5.93, 19.27], [-2.06, 4.33, 19.27], [-2.06, 2.96, 21.33], [0.0, 7.53, 21.33], [0.0, 5.93, 23.4], [-2.06, 4.33, 23.4], [-2.04, 3.0, 25.48], [0.03, 7.56, 25.46], [0.02, 6.03, 27.57], [-2.02, 4.34, 27.59], [-1.11, 3.43, 29.7], [0.06, 6.97, 30.1], [-1.42, 8.11, 41.39], [-3.83, 7.62, 40.49], [-2.45, 6.63, 38.47], [-2.8, 9.1, 37.5], [-3.85, 7.62, 35.58], [-1.44, 8.13, 34.69], [-0.03, 7.1, 32.83], [-4.57, 3.49, 31.74], [1.33, 6.14, 41.39], [-1.07, 5.64, 40.49], [0.3, 4.66, 38.47], [-0.04, 7.13, 37.5], [-1.08, 5.64, 35.59], [1.36, 6.12, 34.69], [2.72, 5.15, 32.61], [-1.85, 1.68, 31.7], [-4.17, 10.09, 41.39], [1.68, 3.67, 40.49], [-5.2, 8.61, 38.47], [2.71, 5.15, 37.5], [1.67, 3.65, 35.57], [-4.19, 10.11, 34.65], [-2.82, 9.1, 32.69], [-7.25, 5.64, 31.72], [-3.48, 5.15, 41.39], [-5.89, 4.65, 40.49], [-4.52, 3.67, 38.47], [-4.86, 6.14, 37.5], [-5.9, 4.67, 35.58], [-3.49, 5.15, 34.62], [-2.16, 4.2, 32.58], [-2.34, 6.73, 31.68], [-0.73, 3.17, 41.39], [-3.14, 2.68, 40.49], [-1.76, 1.69, 38.47], [-2.11, 4.16, 37.5], [-3.13, 2.69, 35.59], [-0.75, 3.18, 34.58], [0.65, 2.2, 32.61], [0.29, 4.72, 31.71], [-6.24, 7.12, 41.39], [-0.39, 0.7, 40.49], [-7.27, 5.64, 38.47], [0.64, 2.19, 37.5], [-0.37, 0.72, 35.57], [-6.23, 7.12, 34.6], [-4.83, 6.08, 32.56], [-5.2, 8.59, 31.76]], "largest_force_eV_per_A": 0.067}, "notes_on_the_results": {"warnings": ["The Fermi level has reached r²SCAN's own conduction band, whose carriers hold it back, so the barriers are less sure. The edges are read just behind the relaxed atoms.", "The crystals have begun to react or mix, and the values include that. These atoms have lost at least half of their shortest bonds to their own crystal, and are bonded to the other: 1 As of InGaAs₂ (from Ga to As).", "Alone, the slab of NbAs has rearranged, moving an atom of Nb by 2.1 Å. Its bare levels are that slab's, and the work is measured against it.", "The new slab is one more start, and not a search of the face's reconstructions, and the second joined cell is one more placing. A lower joined cell would have a higher work, and could have another line-up and dipole. The comparison with measurements had each search's own bare slabs and joined cell, so it doesn't test a work that is found this way.", "The pairs of endings were ranked before this one was started again, and another could come first if it were too. The standard errors don't allow for that."]}, "run_times": ["structure search with the learned potential PET-MAD and D3 (120 atoms): 145 s on 16 vCPUs (AMD EPYC).", "r²SCAN+rVV10 potentials and edges of a bulk crystal in our DFT code (4 atoms): 6 s on 16 vCPUs (AMD EPYC).", "HSE06 band edges of a bulk crystal in our DFT code (4 atoms): 7 s on 16 vCPUs (AMD EPYC).", "r²SCAN+rVV10 relaxation of a slab in our DFT code, 5 runs (48 to 120 atoms): 52 to 666 s each on 16 vCPUs (AMD EPYC, Intel Xeon).", "r²SCAN+rVV10 single point of a slab in our DFT code, 2 runs (120 atoms): 195 to 231 s each on 60 vCPUs (Intel Xeon).", "r²SCAN+rVV10 single point of a slab in our DFT code, 3 runs (48 to 72 atoms): 61 to 192 s each on 16 vCPUs (AMD EPYC, Intel Xeon).", "r²SCAN+rVV10 single point of a slab in our DFT code, 3 runs (72 to 120 atoms): 95 to 535 s each on 16 vCPUs (AMD EPYC, Intel Xeon).", "r²SCAN+rVV10 single point of a slab in our DFT code, 2 runs (48 atoms): 111 to 125 s each on 8 vCPUs (Intel Xeon).", "potentials and band edges of a bulk crystal in our DFT code, in r²SCAN+rVV10 (4 atoms): 9 s on 16 vCPUs (Intel Xeon).", "r²SCAN+rVV10 relaxation of a slab in our DFT code (48 atoms): 84 s on 8 vCPUs (Intel Xeon).", "search of a film's placings with the learned potential PET-MAD and D3 (120 atoms): 41 s on 16 vCPUs (Intel Xeon).", "r²SCAN+rVV10 relaxation of a slab in our DFT code (120 atoms): 1,153 s on 16 vCPUs (Intel Xeon).", "HSE06 band edges of InGaAs₂, at listed points and over the zone, in our DFT code (4 atoms): 11 s on 16 vCPUs (Intel Xeon)."]}